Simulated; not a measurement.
{"reaction": "Ru(cymene) + NH3 → RuH(cymene)(NH2)", "what": "Oxidative addition in the gas: the metal inserts into the N–H bond of NH3.", "abbreviations": {"cymene": "p-cymene, C10H14"}, "about": "One reaction of two uncharged molecules in the gas. The first is a precursor for atomic layer or chemical vapour deposition, a fragment of one or the product of its earlier exchanges, and the other a co-reactant, etchant, by-product or radical that it may meet. Such reactions run where doses overlap, and are only analogues of those on a surface. The reaction was listed by rule, so the same pair may react faster in another way, and its molecules may never have been made. Each is taken as a monomer, though some, such as BH3 and many of Al's, dimerise. Formulas show which atoms are joined, and no multiple bonds.", "method": {"program": "PySCF 2.15.1, in Gaussian basis sets with density fitting. Elements beyond Kr have scalar-relativistic core potentials, and lighter ones no relativity.", "search": "The learned potential OrbMol-v2 searched each molecule's shapes, conformers and spins. It sought the path from random guesses with the bonds half made, and by drawing the free molecules together, and followed each saddle down on both sides. Isomers of one complex are taken to interconvert freely.", "structures": "The lowest few forms of each molecule and the lowest path's saddles were relaxed in ωB97X-D3(BJ), in def2-TZVP with def2-SVP on C and H. So were that path's intermediates, and the reactants' complex and the deepest one where the potential binds them by over 34 kJ/mol, in one whole spin. That functional also gave the harmonic vibrations (by finite differences), the dipoles, the Mayer bond orders and the Hirshfeld charges, whose free atoms are spherical, spin-restricted Hartree–Fock ones. A structure that is marked as repeated is ωB97X-V's instead, as are its vibrations.", "energies": "Single points on those structures in def2-TZVPD, with no counterpoise correction. ωB97M-V is the main method, and each molecule has the spin that is lowest in it. Open shells are unrestricted, and so is a singlet saddle, pair's complex or molecule with a partly filled d shell, where ωB97X-D3(BJ) finds that lower. Those states were tested for stability only in that functional, from which the others start. The d⁰ molecules of Cr, Ru and Os were tested too, unless a doubt says otherwise, but are taken as open shells only where all four functionals prefer that by 8 kJ/mol or more, since exact exchange favours it. Other singlet molecules are restricted and untested. r²SCAN has no exact exchange, and usually puts barriers too low. Spin–orbit coupling is left out, but for the levels of free O, OH and halogen atoms, which are from separate first-order PBE0 runs in our DFT code.", "thermal_terms": "Ideal gases at 1 bar, of rigid rotors with unscaled harmonic vibrations, each in one conformer. The entropy of modes under about 100 cm⁻¹ is damped by Grimme's formula. All the methods share these terms.", "rates": "Transition-state theory from the free reactants over each saddle, with Eckart's tunnelling. That is in series with their meeting, as hard spheres 5 Å across, and with the products' parting, by detailed balance with such a meeting (or for a single product, with its falling apart at kT/h). They're forward rates, in the limit of high pressure, with any complex in a steady state. An error of 10 kJ/mol changes one eightfold at 300 °C. The shared entropies' error can be tenfold too, and isn't in the spread."}, "known_errors": ["Against measurements on small molecules, ωB97M-V missed three of our five marks. Its reaction enthalpies are off by 7 kJ/mol on average (8%) in 27 cases with no transition metal, which passed, and by 20 (24%) in 14 with one, which missed. Its 16 rates of abstraction are off threefold on average, which passed. Its 12 other rates are off twentyfold, and their changes between like cases by 106%, which missed. The worst are its only two of transition metals: Ti(NMe2)4 with NH3 is ten million times too slow, for no known reason, and Fe(CO)4 with H2, which changes spin, 20,000 times too fast. Its 20 activation energies are off by 7 kJ/mol (42%), which missed. In that order CCSD(T), which lacks that Ti case, is off by 6%, 16%, elevenfold, eightfold and 21%. Four more cases have no calculated rate. Nearly all the rates are of silanes and germanes, and none is of Mo, W, Ru, Rh or Ir, nor of an exchange between centres, a silylation, an addition to an oxo or a transfer of O.", "In 47 random cases with a rate, most of them small, a separate search from other random starts gave one over ten times higher in 1 (2%), by 300,000 times, and over ten times lower in 2.", "DFT refines only the potential's lowest saddle for a stage, unless that fails. "], "molecules": {"Ru(cymene)": {"repeated": "So it was repeated in ωB97X-V, which gave any structure and vibrations here. ", "spin": "triplet", "other_spins_over_it_kJ_mol": {"singlet, as one determinant that mixes spins (⟨S²⟩ is 1.01 in ωB97M-V), so the pure spin's gap can be twice this": {"ωB97M-V": 33.0, "PW6B95-D3(BJ)": 28.9, "PBE0-D3(BJ)": 31.7, "r²SCAN-D4": 36.2}}, "charges_e": ["Ru +0.19"], "dipole_D": 0.45, "symmetry_number": 1}, "NH3": {"spin": "singlet", "reacting_bonds": ["N–H 1.01 Å, order 1.00"], "charges_e": ["N -0.33"], "dipole_D": 1.7, "symmetry_number": 3}, "RuH(cymene)(NH2)": {"spin": "singlet", "reacting_bonds": ["Ru–N 1.90 Å, order 1.04", "Ru–H 1.62 Å, order 0.89"], "charges_e": ["Ru +0.30"], "dipole_D": 2.94, "symmetry_number": 1}}, "the_parted_bond_in_the_product": "N–H 2.37 Å, order 0.06", "reaction_enthalpy_at_298_K_kJ_mol": {"ωB97M-V": -163.7, "PW6B95-D3(BJ)": -164.6, "PBE0-D3(BJ)": -169.6, "r²SCAN-D4": -205.0, "range": "41.3 kJ/mol, 24% of their mean size", "signs": "agree"}, "of_which_zero_point_kJ_mol": 7.0, "reaction_entropy_at_298_K_J_mol_K": -171.8, "ωB97M-V_reaction_free_energy_at_1_bar_kJ_mol": {"100 °C": -99.4, "200 °C": -82.0, "300 °C": -64.7, "400 °C": -47.6}, "paths": [{"whole_spin": "singlet", "tries": 208, "path": "The lowest found. A lower one may exist.", "stages": [{"saddle_between": "the reactants' complex and the product, by descents in DFT", "imaginary_mode_cm-1": "1200i", "enthalpy_over_the_free_reactants_at_298_K_kJ_mol": {"ωB97M-V": 26.6, "PW6B95-D3(BJ)": 20.5, "PBE0-D3(BJ)": 14.5, "r²SCAN-D4": -11.1, "range": "37.7 kJ/mol, 207% of their mean size", "signs": "differ"}, "of_which_zero_point_kJ_mol": -0.3, "entropy_at_298_K_J_mol_K": -170.2, "parting": ["N–H 1.33 Å, order 0.48"], "forming": ["Ru–N 2.05 Å, order 0.47", "Ru–H 1.67 Å, order 0.54"], "charge_on_the_first_reactants_atoms_e": 0.08, "structure_Å": "Ru 0.00 0.00 0.00; C -1.18 3.05 -0.50; H -0.95 3.38 0.53; H -0.33 3.33 -1.14; H -2.06 3.61 -0.84; C -1.43 1.56 -0.55; C -2.37 0.98 0.41; H -2.89 1.63 1.12; C -2.50 -0.38 0.46; H -3.14 -0.86 1.21; C -1.66 -1.20 -0.42; C -1.76 -2.71 -0.28; H -1.67 -2.92 0.80; C -3.14 -3.20 -0.74; H -3.96 -2.70 -0.20; H -3.28 -2.99 -1.82; H -3.25 -4.29 -0.59; C -0.65 -3.48 -1.00; H -0.70 -4.55 -0.73; H 0.35 -3.10 -0.75; H -0.77 -3.42 -2.09; C -1.14 -0.60 -1.63; H -0.77 -1.21 -2.46; C -1.04 0.81 -1.70; H -0.57 1.31 -2.55; N 1.21 -1.23 1.10; H 2.21 -1.15 1.24; H 0.91 -2.16 1.36; H 1.30 -1.03 -0.21"}]}, {"whole_spin": "triplet", "tries": 208, "path": "The lowest found. A lower one may exist.", "stages": [{"saddle_between": "the reactants' complex and the product, by descents in DFT", "imaginary_mode_cm-1": "1213i", "enthalpy_over_the_free_reactants_at_298_K_kJ_mol": {"ωB97M-V": 13.9, "PW6B95-D3(BJ)": 10.9, "PBE0-D3(BJ)": 0.0, "r²SCAN-D4": -30.7, "range": "44.6 kJ/mol, 321% of their mean size", "signs": "differ"}, "of_which_zero_point_kJ_mol": -4.8, "entropy_at_298_K_J_mol_K": -143.6, "parting": ["N–H 1.48 Å, order 0.42"], "forming": ["Ru–N 2.04 Å, order 0.59", "Ru–H 1.67 Å, order 0.56"], "charge_on_the_first_reactants_atoms_e": 0.09, "spin_on_them": 1.59, "structure_Å": "Ru 0.00 0.00 0.00; C 0.76 -3.38 -0.33; H 1.11 -3.48 0.71; H -0.29 -3.72 -0.37; H 1.36 -4.07 -0.95; C 0.88 -1.96 -0.82; C 1.93 -1.12 -0.35; H 2.63 -1.49 0.40; C 2.08 0.21 -0.84; H 2.89 0.83 -0.45; C 1.15 0.77 -1.76; C 1.34 2.18 -2.28; H 1.97 2.70 -1.54; C 0.03 2.96 -2.40; H 0.24 4.01 -2.66; H -0.62 2.55 -3.19; H -0.53 2.93 -1.45; C 2.10 2.15 -3.61; H 3.06 1.62 -3.51; H 2.30 3.17 -3.98; H 1.51 1.62 -4.38; C 0.08 -0.06 -2.19; H -0.67 0.34 -2.88; C -0.04 -1.41 -1.73; H -0.89 -2.01 -2.07; N -1.06 -0.12 1.74; H -1.45 0.71 2.16; H -1.59 -0.92 2.06; H -1.63 -0.08 0.36"}], "lowest_complexes_found": [{"what": "the reactants' complex", "enthalpy_over_the_free_reactants_at_298_K_kJ_mol": {"ωB97M-V": -92.7, "PW6B95-D3(BJ)": -88.7, "PBE0-D3(BJ)": -96.2, "r²SCAN-D4": -109.5, "range": "20.8 kJ/mol, 21% of their mean size", "signs": "agree"}, "entropy_at_298_K_J_mol_K": -136.9, "parting": ["N–H 1.01 Å, order 0.98"], "forming": ["Ru–N 2.23 Å, order 0.32", "Ru–H 2.75 Å, order 0.00"], "charge_on_the_first_reactants_atoms_e": -0.18, "spin_on_them": 1.93}]}], "rates": {"whole_spin": "triplet", "°C": [100, 200, 300, 400], "log10_rate_constant_cm3_per_molecule_and_s": {"ωB97M-V": [-15.6, -15.2, -14.8, -14.6], "PW6B95-D3(BJ)": [-15.2, -14.8, -14.6, -14.3], "PBE0-D3(BJ)": [-13.9, -13.8, -13.7, -13.6], "r²SCAN-D4": [-9.8, -10.5, -10.9, -11.2], "range": [5.8, 4.7, 3.9, 3.4]}, "ωB97M-V_log10_chance_per_collision": [-6.3, -5.9, -5.7, -5.4], "ωB97M-V_limited_at_300_°C_by": "a saddle", "ωB97M-V_tunnelling_factor_at_the_highest_saddle": [2.3, 1.7, 1.4, 1.3]}, "doubts": ["A single product has to lose its energy in collisions, so at a reactor's low pressure the rate can be far lower, or the product may fall apart in another way.", "Some of these results are doubtful; see the notes after them."], "notes_on_the_results": {"doubts": ["The rate is the triplet path's, which the products in their lowest spins can reach only by a change of spin. That crossing wasn't calculated, and can make it far slower, unless they can first form in that spin at little cost."]}, "run_times": ["search over shapes, conformers and spins, with the learned potential OrbMol-v2, 2 runs (25 to 29 atoms): 196 to 212 s each on 16 vCPUs (AMD EPYC).", "ωB97X-D3(BJ) relaxations and vibrations, and single points in four functionals, in PySCF, 2 runs (25 to 29 atoms): 4,987 to 5,732 s each on 16 vCPUs (AMD EPYC).", "search over shapes, conformers and spins, with the learned potential OrbMol-v2 (4 atoms): 12 s on 4 vCPUs (AMD EPYC).", "ωB97X-D3(BJ) relaxations and vibrations, and single points in four functionals, in PySCF (4 atoms): 16 s on 4 vCPUs (AMD EPYC).", "search for a reaction's path, with the learned potential OrbMol-v2, 4 runs (29 atoms): 463 to 1,581 s each on 16 vCPUs (AMD EPYC, Intel Xeon).", "ωB97X-D3(BJ) saddle search and vibrations, and single points in four functionals, in PySCF, 2 runs (29 atoms): 7,275 to 7,512 s each on 16 vCPUs (AMD EPYC).", "ωB97X-D3(BJ) relaxation of a complex, its vibrations, and single points in four functionals, in PySCF (29 atoms): 5,509 s on 16 vCPUs (AMD EPYC).", "ωB97X-V relaxations and vibrations, and single points in four functionals, in PySCF (25 atoms): 3,333 s on 32 vCPUs (Intel Xeon)."]}